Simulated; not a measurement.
{"property": "nucleation of a metal on a surface: a small cluster, flat against heaped", "metal": "Mo", "atoms": 6, "substrate": "β-Si₃N₄(10-10) with 4.5 NH₂ and 4.5 NH per nm²", "series": ["Mo clusters on β-Si₃N₄(10-10) with 4.5 NH₂ and 4.5 NH per nm², by the number of atoms", "Clusters of 6 atoms on β-Si₃N₄(10-10) with 4.5 NH₂ and 4.5 NH per nm², by the metal", "Clusters of 6 Mo atoms, by the substrate"], "slab": "The slab was cut from the bulk crystal, with six planes of Si. Its lowest layers are held at the bulk's places, and their cut bonds are capped with H. Its top was annealed with the learned potential PET-MAD-S 1.6, and r²SCAN+rVV10 then chose among several forms. Its cell has 120 atoms.", "method": "Plane-wave PAW DFT, with a dipole correction, a 2×2 k-mesh and 0.03 eV of Gaussian smearing, from which the energies are extrapolated to none. r²SCAN+rVV10 (cutoff 510 eV) chose the structures. PBEsol (510 eV) and rev-vdW-DF2 (510 eV) relaxed those again wherever they give a value, with no wider search. All are on r²SCAN+rVV10's lattice. HSE06+D3(BJ) (510 eV) gives single points on r²SCAN+rVV10's structures. In the DFT code each final energy had a search for lower electronic states with collinear spins, which doesn't try every magnetic order. There is no spin–orbit, zero-point or thermal term, and no vibrations were calculated. The free atom is in each method's lowest state, which needn't be the real atom's.", "search": "The learned potentials PET-MAD-S v1.6.0 and PET-OMat-S v1.0.0 (with D3) and a third one relaxed 614 random, grown and altered starts, some of them as deep as the lone adatom, and any that split or came within 4.3 Å of its periodic image was dropped. r²SCAN+rVV10 at 450 eV on a 1×1 k-mesh shifted off Γ began to relax 39 of their low structures, and went on with 9, of which 2 had the full settings. A potential also chose some of the relaxations' steps, but every structure here ends on DFT's own forces (at most 0.06 eV/Å, or 0.08 in the other relaxed methods).", "definitions": "A cluster is heaped if an atom sits on top of others, or stands over 1.2 Å above one and clearly further from the slab, so an upright one counts. Any other is called flat, and can be tilted, puckered or even three-dimensional. Either may be a saddle. One under which a bond of the slab has parted counts apart, as reacted. Reactions, alloying and defects weren't searched for. But for their difference, the energies are of the lower of flat and heaped, and a positive binding is a gain.", "known_errors": "This method missed our own marks against measurements. In r²SCAN+rVV10, dimers' binding on metals had a median error of 47% (0.09 eV; always guessing the measured median gives 34%), too strong in 6 of 14, with the right sign in 10 of 11 changes over 0.1 eV. Lone atoms' binding, nearly all on metals, had a median error of 26% (0.53 eV; always guessing the measured median gives 15%), too strong in 21 of 26, with the right sign in 48 of 62 changes over 0.1 eV. Whether the flat cluster of six is the lower gave the observed wetting in 50 of 59 pairs, and wrongly said 'wets' in 9 and 'does not wet' in 0, while guessing that metals alone are wetted gets 50. No nitride, silica or passivated face was among these. A search of twice the effort from another seed, on 25 random pairs of this sort, ended over 0.1 eV lower for 8 of 129 structures and as much higher for 1 (by at most 1.2 eV, or 11% of that one's binding against free atoms). It found 6 forms that the first hadn't, and missed 3. With a denser mesh (and a metal one layer thicker) or a wider sheet, the binding per atom of 12 clusters of four against free atoms moved by at most 0.09 eV (2%). Heaped less flat moved by at most 0.11 eV (10% of its mean size), but for one case whose new search missed the lowest heap, by 2.0 eV.", "doubts": ["Some of these results are doubtful; see the notes after them."], "energies_eV": {"heaped less flat, for the whole cluster (positive if flat is lower)": {"r²SCAN+rVV10": -3.25, "HSE06+D3(BJ)": -2.94}, "binding per atom, against lone adatoms": {"r²SCAN+rVV10": 2.63, "PBEsol": 3.86, "rev-vdW-DF2": 3.57, "HSE06+D3(BJ)": 2.35}, "binding of the last atom, against a lone adatom": {"r²SCAN+rVV10": 3.87, "PBEsol": 5.33, "rev-vdW-DF2": 4.94}, "energy per atom over the bulk metal": {"r²SCAN+rVV10": 2.62, "PBEsol": 2.57, "rev-vdW-DF2": 2.46}, "binding per atom, against free atoms": {"r²SCAN+rVV10": 3.36, "PBEsol": 4.55, "rev-vdW-DF2": 4.3, "HSE06+D3(BJ)": 3.25}, "binding against two clusters, of 4 and 2 atoms": {"r²SCAN+rVV10": 4.51, "PBEsol": 4.87, "rev-vdW-DF2": 4.46, "HSE06+D3(BJ)": 3.88}, "binding against two clusters, of 3 and 3 atoms": {"r²SCAN+rVV10": 5.72, "PBEsol": 6.29, "rev-vdW-DF2": 5.8}}, "agreement_on_the_sign": {"heaped less flat, for the whole cluster (positive if flat is lower)": "all 2 methods agree", "binding per atom, against lone adatoms": "all 4 methods agree"}, "changes_of_form": ["In PBEsol the flat cluster became heaped.", "In rev-vdW-DF2 the flat cluster became heaped.", "Of the flat structures that r²SCAN+rVV10 followed, 7 became heaped. So the one that is given may be barely stable, or a saddle."], "structures_in_r²SCAN+rVV10": {"surface_cell_ang": [[11.56, 0.0], [-1.57, 11.45]], "flat": {"shape": "planar", "raised_atoms": 0, "distances_between_neighbours_ang": [2.14, 2.14, 2.36, 2.36, 2.42, 2.43, 2.45, 2.72, 2.73], "each_atom's_nearest_in_the_slab_ang": ["H 2.56", "H 2.74", "N 2.27", "N 2.34, H 2.63", "N 2.26", "H 2.81"], "heights_over_the_clean_slab's_highest_atom_but_H_ang": [1.25, 1.42, 1.35, 1.38, 1.53, 1.47], "largest_move_of_a_slab_atom_but_H_ang": 0.31, "bader_charge_e": 0.14, "atoms'_Hirshfeld_moments_muB": [1.1, 1.1, -1.3, -1.0, 1.2, -1.2], "moment_of_the_cell_muB": 0.0, "highest_filled_and_lowest_empty_level_on_the_mesh_from_the_vacuum_eV": [-3.94, -2.99], "binding_within_the_cluster_lifted_off_and_frozen_eV": 13.08, "binding_of_that_frozen_cluster_to_the_slab_eV": 3.86, "distance_to_its_periodic_image_ang": 6.9, "atoms_from_its_middle_ang": ["Mo 0.67 0.21 -0.15", "Mo -1.46 1.91 0.02", "Mo -1.64 -0.53 -0.05", "Mo 0.58 2.57 -0.02", "Mo -0.10 -2.39 0.13", "Mo 1.95 -1.77 0.07"], "nearest_slab_atoms_ang": ["N -0.90 -3.87 -1.37", "N -3.08 -1.72 -1.36", "N 1.95 3.91 -1.36", "H 0.40 -0.09 -2.68", "H 2.82 3.44 -1.09", "H -0.26 -4.69 -1.22", "H -0.51 4.84 -0.99", "H -3.08 -2.65 -0.96", "H -4.01 -1.29 -1.15", "H -1.57 1.65 -2.71", "H -1.82 -4.20 -1.09", "H 2.29 -1.74 -2.71", "H 1.94 4.85 -0.95", "H 3.41 1.26 -1.01", "H 1.73 -5.08 -0.80"]}, "heaped": {"shape": "three-dimensional", "raised_atoms": 3, "distances_between_neighbours_ang": [2.23, 2.25, 2.26, 2.36, 2.4, 2.41, 2.58, 2.62, 2.62, 2.78, 2.78, 2.78], "each_atom's_nearest_in_the_slab_ang": ["N 2.27", "H 3.17, H 3.25, H 3.29", "H 4.51", "H 2.27, N 2.33, N 2.35, H 2.40", "N 2.31", "H 3.26"], "heights_over_the_clean_slab's_highest_atom_but_H_ang": [1.23, 1.74, 3.18, -0.4, 1.03, 1.81], "largest_move_of_a_slab_atom_but_H_ang": 0.31, "bader_charge_e": 0.19, "atoms'_Hirshfeld_moments_muB": [0.0, 0.0, 0.0, 0.0, 0.0, 0.0], "moment_of_the_cell_muB": 0.0, "highest_filled_and_lowest_empty_level_on_the_mesh_from_the_vacuum_eV": [-3.28, -2.41], "binding_within_the_cluster_lifted_off_and_frozen_eV": 15.11, "binding_of_that_frozen_cluster_to_the_slab_eV": 5.07, "distance_to_its_periodic_image_ang": 9.1, "atoms_from_its_middle_ang": ["Mo -1.12 -1.29 -0.20", "Mo -1.38 1.04 0.31", "Mo 0.15 0.23 1.75", "Mo 0.02 -0.03 -1.83", "Mo 1.13 1.28 -0.40", "Mo 1.20 -1.22 0.38"], "nearest_slab_atoms_ang": ["H -1.58 1.22 -2.84", "N -2.39 -2.79 -1.35", "N 2.52 2.84 -1.37", "N 1.08 -0.98 -3.68", "N -1.07 0.90 -3.70", "H 1.57 -1.50 -2.94", "H 3.43 2.61 -0.99", "H -3.36 -2.61 -1.05", "H -2.06 -3.72 -1.06", "H 2.20 3.72 -0.98", "H -0.09 3.75 -1.06", "H 3.76 0.37 -1.06", "H -3.93 -0.58 -0.88", "H 0.02 -3.98 -0.90", "N 1.60 1.82 -3.91", "Si 2.15 0.23 -4.34", "Si -0.05 2.14 -4.34"]}}, "states_in_HSE06+D3(BJ)": {"flat": {"moment_of_the_cell_muB": 0.0, "highest_filled_and_lowest_empty_level_on_the_mesh_from_the_vacuum_eV": [-4.0, -2.71]}, "heaped": {"moment_of_the_cell_muB": 0.0, "highest_filled_and_lowest_empty_level_on_the_mesh_from_the_vacuum_eV": [-3.47, -2.13]}, "clean slab": {"band_edges_from_the_vacuum_on_a_2x2_mesh_through_Gamma_eV": [-5.44, -0.76]}, "D3's_part_of_heaped_less_flat_which_can_jump_with_coordination_eV": 0.12}, "lone_adatom": {"binding_against_the_free_atom_eV": {"r²SCAN+rVV10": 0.73, "PBEsol": 0.69, "rev-vdW-DF2": 0.73, "HSE06+D3(BJ)": 0.9}, "in_r²SCAN+rVV10": {"each_atom's_nearest_in_the_slab_ang": ["N 2.50, N 2.50, H 2.70, H 2.73, H 2.86"], "heights_over_the_clean_slab's_highest_atom_but_H_ang": [-0.22], "largest_move_of_a_slab_atom_but_H_ang": 0.08, "bader_charge_e": 0.06, "atoms'_Hirshfeld_moments_muB": [5.3], "moment_of_the_cell_muB": 6.0, "highest_filled_and_lowest_empty_level_on_the_mesh_from_the_vacuum_eV": [-3.02, -1.54]}}, "free_atom's_unpaired_electrons": {"r²SCAN+rVV10": 6.0, "PBEsol": 6.0, "rev-vdW-DF2": 6.0, "HSE06+D3(BJ)": 6.0}, "bulk_metal_cohesive_energy_eV": {"r²SCAN+rVV10": 5.99, "PBEsol": 7.12, "rev-vdW-DF2": 6.76}, "clean_slab_in_r²SCAN+rVV10": {"band_edges_from_the_vacuum_on_a_2x2_mesh_through_Gamma_eV": [-4.8, -0.71]}, "other_runs": "Those of the lone adatom, the clean slab and the other references are in this pair's record of two atoms, and each smaller cluster's in its own.", "notes_on_the_results": {"doubts": ["Under the lone adatom, a slab atom over 4.5 Å away moved by 0.9 Å, so its energy may include a change of the surface itself.", "Under the heaped cluster, a slab atom over 4.5 Å away moved by 1.3 Å, so its energy may include a change of the surface itself.", "The flat cluster rests on top of the surface's caps, 1.6 Å higher than the foot of the heaped one, which reaches between them, so heaped less flat isn't a preference of shape. Starts at the lone adatom's depth left no lower intact flat one, though a flat one between them may have been missed.", "With 1, 3 and 4 Mo a reacted structure lies lower in r²SCAN+rVV10, so the intact ones that the energies use are only metastable."]}, "run_times": ["relaxations with a learned potential, and not DFT, 5 runs (126 atoms): 2 to 65 s each on one shared H100.", "search for a cluster's structures on the learned potential PET-MAD-S v1.6.0 (126 atoms): 1,397 s on 8 vCPUs (Intel Xeon).", "search for a cluster's structures on the learned potential PET-OMat-S v1.0.0 (126 atoms): 996 s on 8 vCPUs (Intel Xeon).", "r²SCAN+rVV10 points of a first look at a cluster, in the DFT code, 8 runs (126 atoms): 218 to 566 s each on 8 vCPUs (AMD EPYC, Intel Xeon).", "r²SCAN+rVV10 points of a first look at a cluster (first steps chosen on PET-MAD-S v1.6.0, corrected to them), in the DFT code, 7 runs (126 atoms): 295 to 1,116 s each on 8 vCPUs (AMD EPYC, Intel Xeon).", "r²SCAN+rVV10 points of a first look at a cluster (first steps chosen on PET-OMat-S v1.0.0, corrected to them), in the DFT code, 7 runs (126 atoms): 375 to 1,617 s each on 8 vCPUs (AMD EPYC, Intel Xeon).", "r²SCAN+rVV10 points that relax a cluster, in the DFT code, 4 runs (126 atoms): 135 to 534 s each on 8 vCPUs (AMD EPYC).", "r²SCAN+rVV10 points that relax a cluster (first steps chosen on PET-OMat-S v1.0.0, corrected to them), in the DFT code (126 atoms): 324 s on 8 vCPUs (AMD EPYC).", "r²SCAN+rVV10 points that relax a cluster, with the search for lower states, in the DFT code, 2 runs (126 atoms): 316 to 1,204 s each on 16 vCPUs (AMD EPYC, Intel Xeon).", "search for a cluster's structures at the lone adatom's depth, on the learned potential PET-MAD-S v1.6.0, 3 runs (126 atoms): 446 to 807 s each on 16 vCPUs (AMD EPYC).", "search for a cluster's structures at the lone adatom's depth, on the learned potential PET-OMat-S v1.0.0, 3 runs (126 atoms): 344 to 590 s each on 16 vCPUs (AMD EPYC).", "r²SCAN+rVV10 points that relax a cluster (first steps chosen on PET-MAD-S v1.6.0, corrected to them), in the DFT code (126 atoms): 685 s on 8 vCPUs (Intel Xeon).", "r²SCAN+rVV10 points of a first look at a cluster (first steps chosen on PET-MAD-S v1.6.0, corrected to them), in the DFT code, 8 runs (126 atoms): 29 to 62 s each on one H100.", "r²SCAN+rVV10 points of a first look at a cluster (first steps chosen on PET-OMat-S v1.0.0, corrected to them), in the DFT code, 8 runs (126 atoms): 24 to 43 s each on one H100.", "r²SCAN+rVV10 points that relax a cluster (first steps chosen on PET-MAD-S v1.6.0, corrected to them), in the DFT code, 2 runs (126 atoms): 34 to 44 s each on one H100.", "r²SCAN+rVV10 points that relax a cluster (first steps chosen on PET-OMat-S v1.0.0, corrected to them), in the DFT code (126 atoms): 34 s on one H100.", "PBEsol points that relax a cluster, with the search for lower states, in the DFT code, 3 runs (126 atoms): 230 to 541 s each on 16 vCPUs (AMD EPYC, Intel Xeon).", "rev-vdW-DF2 points that relax a cluster, with the search for lower states, in the DFT code, 3 runs (126 atoms): 243 to 930 s each on 16 vCPUs (AMD EPYC).", "HSE06+D3(BJ) single point of a cluster on its slab, with the search for lower states, in the DFT code, 2 runs (126 atoms): 1,254 to 2,421 s each on 32 vCPUs (AMD EPYC).", "r²SCAN+rVV10 single points of a cluster lifted off its slab, with the search for lower states, in the DFT code, 2 runs (6 atoms): 149 to 175 s each on 8 vCPUs (AMD EPYC)."]}